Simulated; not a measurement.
{"series": "Diffusion of F along the Σ9 (114)[1-10] symmetric tilt boundary of metals", "what_changes": "the host", "about": "These values are gathered from the members' own records, and the series may have further members that aren't given here. A pair of members is compared in the methods that have both. The methods disagree on it if two put it in opposite orders, each by more than any stated margin, and it's otherwise too close to tell if one is within that margin. Signs are counted likewise. A percentage is null where the mean size is within the margin. Agreement between methods doesn't show that they're right.", "quantities": [{"quantity": "activation energy in the easiest direction, in eV", "methods_and_checks": ["r²SCAN forms and saddles in the DFT code, from a learned potential's search, with the other methods as single points on those structures, scaled to their own lattices. They're at 0 K, with one defect in a small periodic cell. Each activation energy counts from the lowest state in its own cell, so a boundary that binds the mover can have a higher one than the crystal and still carry more. H, B, C, N and O were made to travel only as interstitials. This sort missed its lab check, of activation energies in metals. Differences between guests in one metal were off by 0.41 eV, or 148% of their measured size. Differences between metals' self-diffusion were off by 0.50 eV, or 54% of their measured size. Most guests' measurements are of the triple product, which includes segregation, and were compared with the route's top over the guest in the perfect crystal. The median of three of our higher-energy boundaries stood for a polycrystal. Each was taken in its easiest direction, though a real polycrystal needs the harder ones too."], "members": [{"member": "Mo (bcc)", "r²SCAN": 0.8, "PBEsol": 0.77, "RPBE": 0.76}, {"member": "Rh (fcc)", "r²SCAN": 0.99, "PBEsol": 1.12, "RPBE": 1.02}, {"member": "W (bcc)", "r²SCAN": 0.92, "PBEsol": 0.87, "RPBE": 0.88}, {"member": "Ir (fcc)", "r²SCAN": 0.98, "PBEsol": 0.84, "RPBE": 0.96}], "agreement": {"margin": 0.05, "all methods": {"on_each_member's_sign": {"agree": 4, "disagree": 0}, "on_each_pair's_order": {"agree": 4, "disagree": 0, "too_close_to_tell": 2}}, "PBEsol against r²SCAN": {"on_each_member's_sign": {"agree": 4, "disagree": 0}, "on_each_pair's_order": {"agree": 4, "disagree": 0, "too_close_to_tell": 2}, "mean_difference": -0.0225, "mean_absolute_difference_as_percent_of_the_mean_size": 9.5, "mean_absolute_difference_in_changes_between_members_as_percent_of_their_mean_size": 131.7}, "RPBE against r²SCAN": {"on_each_member's_sign": {"agree": 4, "disagree": 0}, "on_each_pair's_order": {"agree": 5, "disagree": 0, "too_close_to_tell": 1}, "mean_difference": -0.0175, "mean_absolute_difference_as_percent_of_the_mean_size": 3.5, "mean_absolute_difference_in_changes_between_members_as_percent_of_their_mean_size": 36.5}}}, {"quantity": "segregation energy of the lowest state, in eV (negative where it's bound)", "methods_and_checks": ["r²SCAN forms and saddles in the DFT code, from a learned potential's search, with the other methods as single points on those structures, scaled to their own lattices. They're at 0 K, with one defect in a small periodic cell. Each activation energy counts from the lowest state in its own cell, so a boundary that binds the mover can have a higher one than the crystal and still carry more. H, B, C, N and O were made to travel only as interstitials. This sort missed its lab check, of activation energies in metals. Differences between guests in one metal were off by 0.41 eV, or 148% of their measured size. Differences between metals' self-diffusion were off by 0.50 eV, or 54% of their measured size. Most guests' measurements are of the triple product, which includes segregation, and were compared with the route's top over the guest in the perfect crystal. The median of three of our higher-energy boundaries stood for a polycrystal. Each was taken in its easiest direction, though a real polycrystal needs the harder ones too."], "members": [{"member": "Mo (bcc)", "r²SCAN": -2.78, "PBEsol": -2.67, "RPBE": -2.52}, {"member": "Rh (fcc)", "r²SCAN": -0.87, "PBEsol": -0.88, "RPBE": -0.77}, {"member": "W (bcc)", "r²SCAN": -3.48, "PBEsol": -3.26, "RPBE": -3.12}, {"member": "Ir (fcc)", "r²SCAN": -1.66, "PBEsol": -1.58, "RPBE": -1.54}], "agreement": {"margin": 0.05, "all methods": {"on_each_member's_sign": {"agree": 4, "disagree": 0}, "on_each_pair's_order": {"agree": 6, "disagree": 0}}, "PBEsol against r²SCAN": {"on_each_member's_sign": {"agree": 4, "disagree": 0}, "on_each_pair's_order": {"agree": 6, "disagree": 0}, "mean_difference": 0.1, "mean_absolute_difference_as_percent_of_the_mean_size": 4.8, "mean_absolute_difference_in_changes_between_members_as_percent_of_their_mean_size": 8.0}, "RPBE against r²SCAN": {"on_each_member's_sign": {"agree": 4, "disagree": 0}, "on_each_pair's_order": {"agree": 6, "disagree": 0}, "mean_difference": 0.21, "mean_absolute_difference_as_percent_of_the_mean_size": 9.6, "mean_absolute_difference_in_changes_between_members_as_percent_of_their_mean_size": 10.3}}}, {"quantity": "activation energy in the easiest direction less the perfect crystal's, in eV", "methods_and_checks": ["r²SCAN forms and saddles in the DFT code, from a learned potential's search, with the other methods as single points on those structures, scaled to their own lattices. They're at 0 K, with one defect in a small periodic cell. Each activation energy counts from the lowest state in its own cell, so a boundary that binds the mover can have a higher one than the crystal and still carry more. H, B, C, N and O were made to travel only as interstitials. This sort missed its lab check, of activation energies in metals. Differences between guests in one metal were off by 0.41 eV, or 148% of their measured size. Differences between metals' self-diffusion were off by 0.50 eV, or 54% of their measured size. Most guests' measurements are of the triple product, which includes segregation, and were compared with the route's top over the guest in the perfect crystal. The median of three of our higher-energy boundaries stood for a polycrystal. Each was taken in its easiest direction, though a real polycrystal needs the harder ones too."], "members": [{"member": "Mo (bcc)", "r²SCAN": 0.23, "PBEsol": 0.12, "RPBE": 0.05}, {"member": "Rh (fcc)", "r²SCAN": -1.47, "PBEsol": -1.34, "RPBE": -1.31}, {"member": "W (bcc)", "r²SCAN": -0.03, "PBEsol": -0.18, "RPBE": -0.26}, {"member": "Ir (fcc)", "r²SCAN": -1.96, "PBEsol": -2.43, "RPBE": -1.84}], "agreement": {"margin": 0.05, "all methods": {"on_each_member's_sign": {"agree": 2, "disagree": 0, "too_close_to_tell": 2}, "on_each_pair's_order": {"agree": 6, "disagree": 0}}, "PBEsol against r²SCAN": {"on_each_member's_sign": {"agree": 3, "disagree": 0, "too_close_to_tell": 1}, "on_each_pair's_order": {"agree": 6, "disagree": 0}, "mean_difference": -0.15, "mean_absolute_difference_as_percent_of_the_mean_size": 23.3, "mean_absolute_difference_in_changes_between_members_as_percent_of_their_mean_size": 23.0}, "RPBE against r²SCAN": {"on_each_member's_sign": {"agree": 2, "disagree": 0, "too_close_to_tell": 2}, "on_each_pair's_order": {"agree": 6, "disagree": 0}, "mean_difference": -0.0325, "mean_absolute_difference_as_percent_of_the_mean_size": 18.7, "mean_absolute_difference_in_changes_between_members_as_percent_of_their_mean_size": 18.4}}}, {"quantity": "activation energy of that mover's dilute flux in the easiest direction less the perfect crystal's, in eV (with the segregation energy counted)", "methods_and_checks": ["r²SCAN forms and saddles in the DFT code, from a learned potential's search, with the other methods as single points on those structures, scaled to their own lattices. They're at 0 K, with one defect in a small periodic cell. Each activation energy counts from the lowest state in its own cell, so a boundary that binds the mover can have a higher one than the crystal and still carry more. H, B, C, N and O were made to travel only as interstitials. This sort missed its lab check, of activation energies in metals. Differences between guests in one metal were off by 0.41 eV, or 148% of their measured size. Differences between metals' self-diffusion were off by 0.50 eV, or 54% of their measured size. Most guests' measurements are of the triple product, which includes segregation, and were compared with the route's top over the guest in the perfect crystal. The median of three of our higher-energy boundaries stood for a polycrystal. Each was taken in its easiest direction, though a real polycrystal needs the harder ones too."], "members": [{"member": "Mo (bcc)", "r²SCAN": -2.55, "PBEsol": -2.55, "RPBE": -2.47}, {"member": "Rh (fcc)", "r²SCAN": -2.33, "PBEsol": -2.22, "RPBE": -2.07}, {"member": "W (bcc)", "r²SCAN": -3.51, "PBEsol": -3.44, "RPBE": -3.38}, {"member": "Ir (fcc)", "r²SCAN": -3.62, "PBEsol": -4.0, "RPBE": -3.39}], "agreement": {"margin": 0.05, "all methods": {"on_each_member's_sign": {"agree": 4, "disagree": 0}, "on_each_pair's_order": {"agree": 5, "disagree": 0, "too_close_to_tell": 1}}, "PBEsol against r²SCAN": {"on_each_member's_sign": {"agree": 4, "disagree": 0}, "on_each_pair's_order": {"agree": 6, "disagree": 0}, "mean_difference": -0.05, "mean_absolute_difference_as_percent_of_the_mean_size": 4.7, "mean_absolute_difference_in_changes_between_members_as_percent_of_their_mean_size": 31.9}, "RPBE against r²SCAN": {"on_each_member's_sign": {"agree": 4, "disagree": 0}, "on_each_pair's_order": {"agree": 5, "disagree": 0, "too_close_to_tell": 1}, "mean_difference": 0.175, "mean_absolute_difference_as_percent_of_the_mean_size": 5.8, "mean_absolute_difference_in_changes_between_members_as_percent_of_their_mean_size": 13.3}}}]}